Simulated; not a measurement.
{"subject": "Diffusion of O along the (11-23)[1-100] symmetric tilt boundary of Ru (hcp)", "series": ["Solutes and the host's own atoms diffusing along the (11-23)[1-100] symmetric tilt boundary of Ru (hcp), in which the moving element changes", "Diffusion of O along grain boundaries of Ru (hcp), in which the boundary changes", "Diffusion of O along the (11-23)[1-100] symmetric tilt boundary of metals, in which the host changes"], "method": "Plane-wave PAW r²SCAN, at a cutoff of 540 eV, with no spin–orbit coupling, zero-point energy, tunnelling or entropy. The periodic cell has 156 sites and one defect, 9.2 Å from its images. Its size is fixed, as are the atoms at its second boundary, 13.0 Å away. The perfect crystal's cell has 96 sites, and meshes that are about as dense. A learned potential proposed the defect's forms and the hops between them, some of several atoms at once, within about 4.5 Å of the boundary. An optimiser of ours then relaxed on r²SCAN's forces the forms that might be lowest, and the forms and saddles of the lowest routes, aiming at 0.03 eV/Å, on 4 k-points and with a Gaussian smearing of 0.25 eV. Those runs had no spin. Hops in which atoms pass from site to site in a ring round the cell were left out. Each relaxed hop was traced from end to end, in steps that move no atom by more than about 1 Å, so a short one may have no points but its ends and its top. No frequencies were calculated. Each energy is a single point on 25 k-points, with a search for lower electronic states, extrapolated from a smearing of 0.15 eV. There the program solves a few k-points and interpolates to the rest, and the search's trials take a coarser mesh. The other methods are such single points on r²SCAN's deciding structures, on 25 k-points, scaled to their own volume of Ru: PBEsol (510 eV, lengths × 0.9954) and RPBE (510 eV, lengths × 1.0116). Lengths, charges and moments are r²SCAN's. A route is a chain of hops that carries O on without end, at least partly along the named direction, and its migration barrier is its highest point over that defect's lowest form. Each activation energy counts from the lowest state in its own cell, so where the boundary binds the mover it can have a higher one than the crystal and still carry more. An activation energy adds the cost of forming that defect from the lowest state of O in the same cell, with the host's atoms taken from or given to the perfect crystal. O was made to travel only as an interstitial.", "known_errors": "In random cases without a gap, a second search, twice as hard and on another potential, changed the easiest direction's value by 0.03 eV on average (2% of the mean value), and by over 0.1 eV in 4 of 32, and the other direction's by 0.02 eV on average (1% of the mean value), and by over 0.1 eV in 3 of 32. In tests, mostly of metals' grain boundaries, a new search in a cell of about twice the area changed the easiest direction's value by 0.15 eV on average (8% of the mean value), and by over 0.1 eV in 7 of 12, and the other direction's by 0.13 eV on average (6% of the mean value), and by over 0.1 eV in 3 of 11. One ordered boundary or interface at 0 K isn't a real one, which is more disordered and has many routes.", "lab_check": "This sort missed its lab check, of activation energies in metals. Differences between guests in one metal were off by 0.41 eV, or 148% of their measured size. Differences between metals' self-diffusion were off by 0.50 eV, or 54% of their measured size. Most guests' measurements are of the triple product, which includes segregation, and were compared with the route's top over the guest in the perfect crystal. The median of three of our higher-energy boundaries stood for a polycrystal. Each was taken in its easiest direction, though a real polycrystal needs the harder ones too.", "clean_boundary": {"method": "r²SCAN", "crystal": "hcp", "disorientation_deg": 87.18, "energy_J_m2": 1.886, "excess_volume_A": 0.29, "work_of_separation_J_m2": 5.13, "roomiest_hole_radius_A": 2.09, "roomiest_hole_radius_in_the_bulk_A": 1.89, "repeat_in_coincidence_cells": 1, "found_by": "A search of 1,621 trials on interatomic potentials, ranked by the learned PET-MAD, varied the grains' slide, the boundary's number of atoms and its repeat, at the crystal's composition. r²SCAN relaxed the lowest candidates, and this is the lowest of those that ended soundly, or the simplest that ties with it."}, "in_the_perfect_crystal": [{"defect": "O on a site", "searched": {"PET-MAD": {"starts": 5, "forms": 1}, "r²SCAN": {"forms": 1}}, "forms": [{"form": "A", "O": {"neighbours_A": {"Ru": [1.97, 1.97, 1.97]}, "next_atom_beyond_those_A": 2.92, "Voronoi_volume_A3": 13.0, "from_the_nearest_Ru_site_A": 1.0, "Bader_charge_e": -0.89}, "over_the_lowest_form_eV": {"r²SCAN": 0.0}}], "lowest_form_over_the_lowest_state_of_O_here_eV": {"r²SCAN": 0.29, "PBEsol": 0.32, "RPBE": 0.17}}, {"defect": "O as an interstitial", "searched": {"PET-MAD": {"starts": 23, "forms": 2, "paths": 17}, "r²SCAN": {"forms": 2, "paths": 1, "further_tops_looked_at": 1}}, "forms": [{"form": "A", "O": {"neighbours_A": {"Ru": [1.87, 1.9, 1.91, 1.91]}, "next_atom_beyond_those_A": 2.8, "Voronoi_volume_A3": 9.8, "Bader_charge_e": -0.98}, "over_the_lowest_form_eV": {"r²SCAN": 0.0}}, {"form": "B", "O": {"neighbours_A": {"Ru": [1.97, 1.97, 1.97, 2.15, 2.15, 2.15]}, "next_atom_beyond_those_A": 3.27, "Voronoi_volume_A3": 8.8, "Bader_charge_e": -1.05}, "over_the_lowest_form_eV": {"r²SCAN": 0.46}}], "lowest_form_over_the_lowest_state_of_O_here_eV": {"r²SCAN": 0.0, "PBEsol": 0.0, "RPBE": 0.0}, "main_hops": [{"hop": 1, "between_forms": ["B", "B"], "atoms_that_move_A": [["O", 2.13]], "O_at_the_top": {"neighbours_A": {"Ru": [1.84, 1.84, 1.84]}, "next_atom_beyond_those_A": 2.68, "Voronoi_volume_A3": 9.6, "Bader_charge_e": -0.95}, "top_over_its_two_ends_eV": {"r²SCAN": [0.67, 0.67]}, "top_over_the_lowest_form_eV": {"r²SCAN": 1.13}}], "lowest_route_in_any_direction": {"hops_in_a_repeat": 2, "repeat_A": 4.26, "highest_hop": 1, "migration_barrier_eV": {"r²SCAN": 1.13, "PBEsol": 1.04, "RPBE": 0.99}}}], "at_the_boundary": [{"defect": "O on a site", "searched": {"PET-MAD": {"starts": 25, "forms": 11}, "r²SCAN": {"forms": 1}}, "forms": [{"form": "A", "O": {"height_A": 0.37, "neighbours_A": {"Ru": [1.98, 2.0, 2.16, 2.21]}, "next_atom_beyond_those_A": 2.99, "Voronoi_volume_A3": 13.6, "from_the_nearest_Ru_site_A": 0.97, "Bader_charge_e": -0.94}, "over_the_lowest_form_eV": {"r²SCAN": 0.0}}], "lowest_form_over_the_lowest_state_of_O_here_eV": {"r²SCAN": 0.19, "PBEsol": 0.36, "RPBE": 0.13}}, {"defect": "O as an interstitial", "searched": {"PET-MAD": {"starts": 83, "forms": 41, "paths": 577}, "r²SCAN": {"forms": 7, "paths": 6, "further_tops_looked_at": 20}}, "forms": [{"form": "A", "O": {"height_A": 0.37, "neighbours_A": {"Ru": [2.0, 2.02, 2.05, 2.11, 2.22]}, "next_atom_beyond_those_A": 2.76, "Voronoi_volume_A3": 10.4, "Bader_charge_e": -1.0}, "over_the_lowest_form_eV": {"r²SCAN": 0.0}}, {"form": "B", "O": {"height_A": 0.0, "neighbours_A": {"Ru": [2.03, 2.03, 2.13, 2.14, 2.19]}, "next_atom_beyond_those_A": 2.84, "Voronoi_volume_A3": 10.4, "Bader_charge_e": -1.0}, "over_the_lowest_form_eV": {"r²SCAN": 0.0}}, {"form": "C", "O": {"height_A": 0.76, "neighbours_A": {"Ru": [2.0, 2.04, 2.1, 2.13]}, "next_atom_beyond_those_A": 2.49, "Voronoi_volume_A3": 10.9, "Bader_charge_e": -0.99}, "host_atoms_well_off_their_sites": 1, "over_the_lowest_form_eV": {"r²SCAN": 0.14}}, {"form": "D", "O": {"height_A": 0.0, "neighbours_A": {"Ru": [1.95, 1.95, 1.97, 1.97]}, "next_atom_beyond_those_A": 3.07, "Voronoi_volume_A3": 11.2, "Bader_charge_e": -0.98}, "over_the_lowest_form_eV": {"r²SCAN": 0.17}}, {"form": "E", "O": {"height_A": 0.29, "neighbours_A": {"Ru": [1.92, 1.93, 2.05, 2.07]}, "next_atom_beyond_those_A": 2.79, "Voronoi_volume_A3": 11.3, "Bader_charge_e": -0.96}, "over_the_lowest_form_eV": {"r²SCAN": 0.22}}, {"form": "F", "O": {"height_A": 0.0, "neighbours_A": {"Ru": [1.92, 1.92, 1.98, 1.98]}, "next_atom_beyond_those_A": 2.99, "Voronoi_volume_A3": 10.7, "Bader_charge_e": -0.98}, "over_the_lowest_form_eV": {"r²SCAN": 0.37}}], "lowest_form_over_the_lowest_state_of_O_here_eV": {"r²SCAN": 0.0, "PBEsol": 0.0, "RPBE": 0.0}, "main_hops": [{"hop": 1, "between_forms": ["B", "A"], "atoms_that_move_A": [["O", 1.12]], "O_at_the_top": {"height_A": 0.2, "neighbours_A": {"Ru": [2.06, 2.07, 2.07, 2.23, 2.26]}, "next_atom_beyond_those_A": 2.54, "Voronoi_volume_A3": 10.6, "Bader_charge_e": -1.02}, "top_over_its_two_ends_eV": {"r²SCAN": [0.36, 0.36]}, "top_over_the_lowest_form_eV": {"r²SCAN": 0.36}}, {"hop": 2, "between_forms": ["C", "E"], "atoms_that_move_A": [["O", 1.64]], "O_at_the_top": {"height_A": 0.06, "neighbours_A": {"Ru": [1.99, 2.05, 2.07, 2.08]}, "next_atom_beyond_those_A": 2.45, "Voronoi_volume_A3": 10.5, "Bader_charge_e": -0.99}, "top_over_its_two_ends_eV": {"r²SCAN": [0.45, 0.37]}, "top_over_the_lowest_form_eV": {"r²SCAN": 0.59}}, {"hop": 3, "between_forms": ["A", "E"], "atoms_that_move_A": [["O", 1.94]], "O_at_the_top": {"height_A": 0.14, "neighbours_A": {"Ru": [1.88, 1.91, 1.92]}, "next_atom_beyond_those_A": 2.64, "Voronoi_volume_A3": 11.7, "Bader_charge_e": -0.97}, "top_over_its_two_ends_eV": {"r²SCAN": [0.66, 0.44]}, "top_over_the_lowest_form_eV": {"r²SCAN": 0.66}}, {"hop": 4, "between_forms": ["A", "D"], "atoms_that_move_A": [["O", 1.6]], "O_at_the_top": {"height_A": 0.15, "neighbours_A": {"Ru": [1.95, 1.97, 1.98, 2.32, 2.4]}, "next_atom_beyond_those_A": 2.87, "Voronoi_volume_A3": 10.9, "Bader_charge_e": -1.0}, "top_over_its_two_ends_eV": {"r²SCAN": [0.68, 0.51]}, "top_over_the_lowest_form_eV": {"r²SCAN": 0.68}}, {"hop": 5, "between_forms": ["F", "C"], "atoms_that_move_A": [["O", 1.28], ["Ru", 1.07]], "O_at_the_top": {"height_A": 0.04, "neighbours_A": {"Ru": [1.93, 1.96, 1.97, 1.99]}, "next_atom_beyond_those_A": 2.81, "Voronoi_volume_A3": 10.5, "Bader_charge_e": -0.97}, "top_over_its_two_ends_eV": {"r²SCAN": [0.45, 0.67]}, "top_over_the_lowest_form_eV": {"r²SCAN": 0.82}}, {"hop": 6, "between_forms": ["F", "B"], "atoms_that_move_A": [["O", 2.01]], "O_at_the_top": {"height_A": 0.3, "neighbours_A": {"Ru": [1.87, 1.9, 1.94]}, "next_atom_beyond_those_A": 2.37, "Voronoi_volume_A3": 11.5, "Bader_charge_e": -0.98}, "top_over_its_two_ends_eV": {"r²SCAN": [0.56, 0.92]}, "top_over_the_lowest_form_eV": {"r²SCAN": 0.93}}], "lowest_route_along_[1-100]": {"hops_in_a_repeat": 4, "repeat_A": {"[1-100]": 4.68, "[11-2-2]": 0.0}, "highest_hop": 4, "migration_barrier_eV": {"r²SCAN": 0.68, "PBEsol": 0.73, "RPBE": 0.59}}, "lowest_route_along_[11-2-2]": {"hops_in_a_repeat": 5, "repeat_A": {"[1-100]": 2.34, "[11-2-2]": 5.88}, "highest_hop": 6, "migration_barrier_eV": {"r²SCAN": 0.93, "PBEsol": 1.05, "RPBE": 0.81}}}], "result": {"in the perfect crystal": {"carried_in_r²SCAN_by": "O as an interstitial", "activation_energy_eV": {"r²SCAN": 1.13, "PBEsol": 1.04, "RPBE": 0.99}}, "along [1-100]": {"carried_in_r²SCAN_by": "O as an interstitial", "activation_energy_eV": {"r²SCAN": 0.68, "PBEsol": 0.73, "RPBE": 0.59}}, "along [11-2-2]": {"carried_in_r²SCAN_by": "O as an interstitial", "activation_energy_eV": {"r²SCAN": 0.93, "PBEsol": 1.05, "RPBE": 0.81}}, "segregation_energy_eV_negative_if_bound": {"r²SCAN": -1.72, "PBEsol": -1.89, "RPBE": -1.6}, "easiest_top_over_the_lowest_state_in_the_perfect_crystal_eV": {"r²SCAN": -1.04, "PBEsol": -1.16, "RPBE": -1.01}, "easiest_direction_less_the_perfect_crystal_eV": {"r²SCAN": -0.45, "PBEsol": -0.3, "RPBE": -0.39}, "agreement": "The methods agree on the sign. In r²SCAN, PBEsol and RPBE the activation energy is lower along the boundary. They span 0.15 eV, or 33% of the largest.", "with_the_segregation_energy_counted": {"about": "That difference plus the segregation energy is the change in the activation energy of the flux of O, while it's dilute and in equilibrium with the perfect crystal. A strongly bound one soon fills its sites, and then gains less.", "easiest_direction_less_the_perfect_crystal_eV": {"r²SCAN": -2.17, "PBEsol": -2.2, "RPBE": -1.99}, "agreement": "The methods agree on the sign. In r²SCAN, PBEsol and RPBE that flux has a lower activation energy along the boundary. They span 0.21 eV, or 10% of the largest."}, "log10_rates": {"about": "The common logarithm of (kT/h) exp(−E/kT), per second, with that activation energy as E. The prefactor is assumed, and entropies and correlation are left out, so it may be off by a few powers of ten.", "at_100_C": {"easiest direction": {"r²SCAN": 3.7, "PBEsol": 3.0, "RPBE": 4.9, "spread": 1.9}, "perfect crystal": {"r²SCAN": -2.4, "PBEsol": -1.2, "RPBE": -0.5, "spread": 1.9}}, "at_400_C": {"easiest direction": {"r²SCAN": 8.1, "PBEsol": 7.7, "RPBE": 8.7, "spread": 1.0}, "perfect crystal": {"r²SCAN": 4.7, "PBEsol": 5.4, "RPBE": 5.7, "spread": 1.0}}}}, "structures": {"of": "O as an interstitial, at the boundary, relaxed in r²SCAN", "cell_A": [[7.0255, -5.8839, 0.0], [7.0255, 5.8839, 0.0], [0.0, 0.0, 26.038]], "boundary_at_z_A": 13.02, "symbols": "Ru Ru Ru Ru Ru Ru Ru Ru Ru Ru Ru Ru Ru Ru Ru Ru Ru Ru Ru Ru Ru Ru Ru Ru Ru Ru Ru Ru Ru Ru Ru Ru Ru Ru Ru Ru Ru Ru Ru Ru Ru Ru Ru Ru Ru Ru Ru Ru Ru Ru Ru Ru Ru Ru Ru Ru Ru Ru Ru Ru Ru Ru Ru Ru Ru Ru Ru Ru Ru Ru Ru Ru Ru Ru Ru Ru Ru Ru Ru Ru Ru Ru Ru Ru Ru Ru Ru Ru Ru Ru Ru Ru Ru Ru Ru Ru Ru Ru Ru Ru Ru Ru Ru Ru Ru Ru Ru Ru Ru Ru Ru Ru Ru Ru Ru Ru Ru Ru Ru Ru Ru Ru Ru Ru Ru Ru Ru Ru Ru Ru Ru Ru Ru Ru Ru Ru Ru Ru Ru Ru Ru Ru Ru Ru Ru Ru Ru Ru Ru Ru Ru Ru Ru Ru Ru Ru O", "lowest_form_A": [[2.34, 2.72, 0.0], [1.21, 0.24, 0.58], [-0.11, 3.74, 1.21], [3.74, 1.25, 1.69], [0.95, 1.25, 24.35], [0.11, 3.74, 24.83], [3.48, 0.24, 25.46], [7.02, 2.72, 0.0], [5.89, 0.24, 0.58], [4.57, 3.74, 1.21], [8.42, 1.25, 1.69], [5.63, 1.25, 24.35], [4.79, 3.74, 24.83], [8.16, 0.24, 25.46], [11.71, 2.72, 0.0], [10.58, 0.24, 0.58], [9.26, 3.74, 1.21], [13.1, 1.25, 1.69], [10.31, 1.25, 24.35], [9.48, 3.74, 24.83], [12.84, 0.24, 25.46], [2.17, 4.59, 2.03], [1.37, 2.12, 2.55], [-0.18, 5.54, 3.07], [-0.97, 3.09, 3.59], [-0.17, 0.59, 4.07], [1.38, 4.0, 4.53], [2.16, 1.53, 5.02], [-0.96, 4.94, 5.52], [-0.18, 2.46, 6.0], [3.71, -0.03, 6.49], [2.16, 3.39, 6.97], [1.37, 0.9, 7.46], [-0.2, 4.31, 7.96], [3.71, 1.84, 8.44], [2.17, 5.24, 8.92], [1.35, 2.75, 9.39], [2.15, 0.29, 9.9], [-0.99, 3.7, 10.45], [-0.2, 1.23, 10.94], [1.33, 4.64, 11.32], [2.08, 2.15, 11.76], [-1.07, 5.5, 12.33], [0.03, 3.11, 13.04], [1.14, 5.66, 13.61], [2.44, 2.21, 14.27], [-1.36, 4.66, 14.71], [0.18, 1.33, 15.12], [0.98, 3.79, 15.6], [2.53, 0.36, 16.15], [3.31, 2.83, 16.65], [2.52, 5.3, 17.12], [0.97, 1.9, 17.59], [0.19, 4.37, 18.07], [3.3, 0.95, 18.57], [2.52, 3.43, 19.06], [0.97, 0.02, 19.54], [0.18, 2.5, 20.03], [0.96, 4.97, 20.52], [2.53, 1.56, 21.02], [-1.38, 4.03, 21.51], [0.17, 0.62, 21.97], [0.97, 3.11, 22.45], [0.18, 5.56, 22.96], [3.31, 2.13, 23.49], [2.51, 4.6, 24.02], [6.86, 4.59, 2.03], [6.06, 2.12, 2.55], [4.51, 5.54, 3.07], [3.72, 3.09, 3.59], [4.51, 0.59, 4.07], [6.06, 4.0, 4.53], [6.84, 1.52, 5.02], [3.72, 4.94, 5.51], [4.5, 2.46, 6.0], [8.39, -0.02, 6.5], [6.85, 3.38, 6.99], [6.06, 0.9, 7.46], [4.49, 4.31, 7.97], [8.4, 1.84, 8.46], [6.85, 5.25, 8.93], [6.06, 2.76, 9.4], [6.84, 0.29, 9.9], [3.7, 3.73, 10.43], [4.56, 1.2, 10.83], [6.04, 4.59, 11.34], [6.92, 2.09, 11.8], [3.57, 5.56, 12.39], [4.77, 3.18, 13.17], [5.84, 5.72, 13.58], [7.15, 2.2, 14.23], [3.31, 4.69, 14.73], [4.88, 1.32, 15.16], [5.67, 3.79, 15.6], [7.21, 0.36, 16.11], [8.01, 2.82, 16.63], [7.21, 5.3, 17.11], [5.65, 1.9, 17.58], [4.87, 4.37, 18.07], [7.99, 0.95, 18.56], [7.21, 3.43, 19.05], [5.65, 0.02, 19.55], [4.86, 2.5, 20.03], [5.64, 4.97, 20.52], [7.21, 1.56, 21.02], [3.3, 4.02, 21.51], [4.85, 0.62, 21.97], [5.65, 3.11, 22.45], [4.86, 5.56, 22.96], [7.99, 2.13, 23.49], [7.2, 4.6, 24.02], [11.54, 4.59, 2.03], [10.74, 2.12, 2.55], [9.19, 5.54, 3.07], [8.4, 3.09, 3.59], [9.2, 0.59, 4.07], [10.74, 3.99, 4.53], [11.52, 1.52, 5.03], [8.41, 4.94, 5.52], [9.19, 2.46, 6.01], [13.08, -0.03, 6.49], [11.53, 3.37, 6.98], [10.74, 0.9, 7.47], [9.17, 4.31, 7.98], [13.08, 1.83, 8.45], [11.53, 5.25, 8.92], [10.73, 2.75, 9.42], [11.52, 0.28, 9.91], [8.4, 3.72, 10.46], [9.2, 1.25, 10.99], [10.74, 4.59, 11.33], [11.58, 2.08, 11.81], [8.24, 5.55, 12.37], [9.42, 3.12, 13.08], [10.46, 5.58, 13.71], [11.83, 2.19, 14.24], [8.02, 4.68, 14.7], [9.54, 1.32, 15.09], [10.35, 3.77, 15.61], [11.9, 0.37, 16.11], [12.68, 2.83, 16.64], [11.89, 5.3, 17.12], [10.34, 1.89, 17.59], [9.56, 4.37, 18.08], [12.67, 0.95, 18.56], [11.89, 3.42, 19.06], [10.34, 0.02, 19.55], [9.54, 2.5, 20.04], [10.33, 4.97, 20.52], [11.9, 1.56, 21.02], [7.99, 4.02, 21.51], [9.54, 0.62, 21.97], [10.34, 3.11, 22.45], [9.55, 5.56, 22.96], [12.68, 2.13, 23.49], [11.88, 4.6, 24.02], [3.76, 1.48, 12.64]], "top_of_the_easiest_route_A": [[2.34, 2.72, 0.0], [1.21, 0.24, 0.58], [-0.11, 3.74, 1.21], [3.74, 1.25, 1.69], [0.95, 1.25, 24.35], [0.11, 3.74, 24.83], [3.48, 0.24, 25.46], [7.02, 2.72, 0.0], [5.89, 0.24, 0.58], [4.57, 3.74, 1.21], [8.42, 1.25, 1.69], [5.63, 1.25, 24.35], [4.79, 3.74, 24.83], [8.16, 0.24, 25.46], [11.71, 2.72, 0.0], [10.58, 0.24, 0.58], [9.26, 3.74, 1.21], [13.1, 1.25, 1.69], [10.31, 1.25, 24.35], [9.48, 3.74, 24.83], [12.84, 0.24, 25.46], [2.17, 4.59, 2.02], [1.37, 2.13, 2.55], [-0.18, 5.55, 3.07], [-0.98, 3.1, 3.58], [-0.18, 0.61, 4.07], [1.37, 4.01, 4.53], [2.14, 1.54, 5.02], [-0.98, 4.96, 5.51], [-0.19, 2.48, 6.0], [3.7, 0.0, 6.49], [2.15, 3.41, 6.97], [1.36, 0.93, 7.47], [-0.22, 4.34, 7.96], [3.7, 1.87, 8.46], [2.14, 5.28, 8.92], [1.32, 2.8, 9.37], [2.12, 0.32, 9.9], [-1.01, 3.74, 10.43], [-0.21, 1.28, 10.92], [1.3, 4.69, 11.33], [2.04, 2.24, 11.72], [-1.1, 5.59, 12.37], [-0.06, 3.12, 12.96], [1.1, 5.6, 13.66], [2.6, 2.29, 14.29], [-1.3, 4.64, 14.75], [0.22, 1.3, 15.06], [1.01, 3.76, 15.61], [2.55, 0.32, 16.08], [3.34, 2.79, 16.66], [2.54, 5.28, 17.13], [0.99, 1.87, 17.58], [0.21, 4.34, 18.08], [3.32, 0.92, 18.56], [2.54, 3.4, 19.06], [0.98, 0.0, 19.54], [0.19, 2.48, 20.03], [0.97, 4.96, 20.53], [2.54, 1.54, 21.02], [-1.37, 4.01, 21.51], [0.18, 0.61, 21.97], [0.98, 3.1, 22.45], [0.18, 5.55, 22.97], [3.31, 2.12, 23.48], [2.51, 4.59, 24.02], [6.85, 4.59, 2.03], [6.05, 2.13, 2.55], [4.5, 5.55, 3.07], [3.71, 3.1, 3.59], [4.5, 0.61, 4.07], [6.05, 4.01, 4.53], [6.83, 1.54, 5.02], [3.72, 4.96, 5.52], [4.49, 2.48, 6.01], [8.38, -0.0, 6.49], [6.82, 3.4, 6.99], [6.04, 0.94, 7.46], [4.47, 4.34, 7.98], [8.37, 1.87, 8.45], [6.83, 5.27, 8.91], [6.02, 2.78, 9.43], [6.8, 0.34, 9.91], [3.67, 3.76, 10.46], [4.48, 1.29, 10.97], [6.05, 4.64, 11.32], [6.9, 2.13, 11.8], [3.53, 5.64, 12.42], [4.82, 3.23, 13.14], [5.82, 5.66, 13.61], [7.14, 2.13, 14.24], [3.35, 4.69, 14.73], [4.88, 1.27, 15.13], [5.69, 3.76, 15.62], [7.24, 0.33, 16.15], [8.03, 2.79, 16.63], [7.23, 5.28, 17.1], [5.66, 1.86, 17.58], [4.89, 4.34, 18.08], [8.01, 0.93, 18.58], [7.22, 3.4, 19.05], [5.67, -0.01, 19.55], [4.87, 2.47, 20.03], [5.66, 4.95, 20.52], [7.22, 1.54, 21.02], [3.32, 4.01, 21.51], [4.86, 0.61, 21.97], [5.66, 3.1, 22.45], [4.87, 5.55, 22.97], [8.0, 2.13, 23.49], [7.2, 4.59, 24.01], [11.54, 4.59, 2.02], [10.74, 2.13, 2.55], [9.18, 5.55, 3.07], [8.39, 3.1, 3.59], [9.19, 0.61, 4.07], [10.74, 4.01, 4.53], [11.51, 1.54, 5.02], [8.39, 4.95, 5.52], [9.18, 2.48, 6.0], [13.06, -0.0, 6.49], [11.51, 3.4, 6.98], [10.72, 0.92, 7.47], [9.16, 4.34, 7.96], [13.06, 1.86, 8.45], [11.51, 5.28, 8.92], [10.72, 2.78, 9.4], [11.5, 0.31, 9.92], [8.37, 3.75, 10.44], [9.18, 1.29, 10.94], [10.72, 4.59, 11.27], [11.58, 2.12, 11.81], [8.22, 5.56, 12.37], [9.33, 3.01, 13.02], [10.62, 5.19, 13.67], [11.83, 2.16, 14.25], [8.0, 4.63, 14.69], [9.55, 1.26, 15.08], [10.33, 3.7, 15.68], [11.93, 0.34, 16.12], [12.72, 2.78, 16.64], [11.91, 5.27, 17.12], [10.35, 1.86, 17.6], [9.57, 4.34, 18.08], [12.7, 0.92, 18.57], [11.91, 3.4, 19.06], [10.35, -0.0, 19.56], [9.56, 2.48, 20.04], [10.34, 4.95, 20.52], [11.91, 1.54, 21.02], [8.0, 4.01, 21.51], [9.54, 0.61, 21.97], [10.34, 3.1, 22.45], [9.55, 5.55, 22.97], [12.68, 2.12, 23.48], [11.88, 4.59, 24.02], [3.04, 0.99, 12.86]]}, "run_times": ["search for forms and paths on the learned potential PET-MAD, 16 runs (96 to 157 atoms): 2 to 2,639 s each on 8 vCPUs (AMD EPYC, Intel Xeon).", "search for forms and paths on the learned potential PET-MAD (157 atoms): 7,416 s on 16 vCPUs (AMD EPYC).", "r²SCAN relaxations of forms, paths and saddles in the DFT code, 27 runs (156 to 157 atoms): 173 to 3,689 s each on 16 vCPUs (AMD EPYC, Intel Xeon).", "r²SCAN single point, with a search for lower electronic states, in the DFT code, 15 runs (97 to 157 atoms): 39 to 73 s each on one H100.", "PBEsol stresses of the perfect crystal, for its lattice, in the DFT code (2 atoms): 13 s on 16 vCPUs (AMD EPYC).", "PBEsol single point, with a search for lower electronic states, in the DFT code, 6 runs (156 to 157 atoms): 31 to 40 s each on one H100.", "RPBE stresses of the perfect crystal, for its lattice, in the DFT code (2 atoms): 13 s on 16 vCPUs (AMD EPYC).", "RPBE single point, with a search for lower electronic states, in the DFT code, 6 runs (156 to 157 atoms): 32 to 39 s each on one H100.", "r²SCAN relaxations of forms, paths and saddles in the DFT code, 4 runs (96 to 97 atoms): 68 to 627 s each on 8 vCPUs (AMD EPYC).", "r²SCAN single point, with a search for lower electronic states, in the DFT code, 2 runs (96 atoms): 357 s each on 16 vCPUs (AMD EPYC).", "PBEsol single point, with a search for lower electronic states, in the DFT code, 4 runs (96 to 97 atoms): 311 to 386 s each on 8 vCPUs (AMD EPYC).", "RPBE single point, with a search for lower electronic states, in the DFT code, 4 runs (96 to 97 atoms): 366 to 413 s each on 8 vCPUs (AMD EPYC).", "r²SCAN single point, with a search for lower electronic states, in the DFT code, 2 runs (97 atoms): 35 to 36 s each on one H200."]}